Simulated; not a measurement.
{"material": "F-43m GaAs(111)B on Pnma PbBr₂(001)", "family": "junctions of semiconductors and insulators", "design": {"substrate": "PbBr2", "film": "GaAs", "fit": 1}, "method": "One abrupt interface between two stoichiometric slabs in vacuum, at 0 K, with the film strained to the substrate. Indices are on the axes of each space group's standard setting. Each crystal was relaxed beforehand in r²SCAN+rVV10 in VASP. The learned potential PET-MAD ranked its faces and endings, and with D3 chose the arrangement, and but for magnetic metals and some other magnets set the film's thinning and inner displacements and each slab's far face, which DFT holds as they are. r²SCAN+rVV10 in our DFT code (PAW, 480 eV, dipole correction) relaxed up to 6 Å on each side of the interface, and the same atoms of each slab alone, for up to three pairs of endings. The values are those of the pair with the highest work of separation less the cost of its two cuts, which is the potential's less what the bare slabs gain in DFT. Band edges are those of the unstrained bulk crystals in HSE06, plus any spin–orbit shift, lined up by the atoms' potentials in each slab's middle, and followed to the interface along any field there. The spin–orbit shifts of PbBr₂ are HSE06's own, on that build. They're how far the whole zone's edges move, against the mean potential, when the coupling is turned on. The spin–orbit shifts of GaAs are from r²SCAN in VASP.", "check_against_measurements": {"summary": "The valence offsets were compared with published measurements on 103 pairs, whatever face was measured, and the conduction offsets on 40, many of them derived from measured gaps. They were 0.91 and 0.93 eV off (root mean square). Half of the valence offsets were within 0.38 eV, but 19 missed by over 1 eV, and the worst by 3.9 eV. Sorted afterwards, those with a face that is said to be made neutral by a partly filled plane, or with a warning of a field, did no better than predicting no change, and those with a gap of over 6 eV were about 1.2 eV off. The work and the dipole are unchecked. About a fifth of the library was added after this comparison: most of its magnets, ordered alloys and semimetals, every crystal of over 24 atoms, and those with Pr, Nd or a noble gas.", "properties": {"valence offset": {"bar": "missed, with a mean error in a change of 0.92 eV, against a bar of 0.35 and 1.76 for predicting no change", "least_change_taken_as_resolved": "0.95 eV"}, "conduction offset": {"bar": "missed, with a mean error in a change of 0.70 eV, against a bar of 0.35 and 1.42 for predicting no change", "least_change_taken_as_resolved": "0.95 eV"}}}, "known_limit": "Our DFT code often warns that a k-mesh, which is shifted off Γ, lacks the crystal's symmetry. For 107 bulk crystals with that warning, the HSE06 gaps were within 0.1 eV of VASP's. Its effect on the slabs is untested.", "warnings": ["Nothing tests how far the two crystals would react in time, or whether this interface could be grown. Other faces, endings or oxygen contents can give very different values."], "caution": "Some of these results are doubtful; see the notes after them.", "substrate": {"formula": "PbBr2", "space_group": "Pnma", "lattice_lengths_A": [8.011, 4.732, 9.574], "face": "(001)", "cells_in_the_ending": 1, "outer_planes_before_relaxing": "Br, PbBr at 0.7 Å, PbBr at 2.4 Å", "on_the_relaxed_bare_face": "each element's outermost atom lies at a depth of 0.0 Å for Br and 0.9 Å for Pb", "hse06_gap_eV": 3.39, "r2scan_rvv10_gap_without_spin_orbit_coupling_eV": 3.55, "spin_orbit_coupling_included": true, "bare_ionisation_energy_eV": 6.88, "bare_electron_affinity_eV": 3.48}, "film": {"formula": "GaAs", "space_group": "F-43m", "lattice_lengths_A": [5.65, 5.65, 5.65], "face": "(111)B", "cells_in_the_ending": 4, "outer_planes_before_relaxing": "Ga, As₄ at 2.4 Å", "on_the_relaxed_bare_face": "each element's outermost atom lies at a depth of 0.0 Å for Ga and 0.9 Å for As", "note": "The lattice lengths are the unstrained crystal's, and the bare levels the strained film's.", "hse06_gap_eV": 1.31, "r2scan_rvv10_gap_without_spin_orbit_coupling_eV": 1.02, "spin_orbit_coupling_included": true, "bare_ionisation_energy_eV": 4.91, "bare_electron_affinity_eV": 3.6}, "fit": "8 cells of GaAs(111)B on 3 of PbBr₂(001), with [10-1] along [100], in 113.7 Å² and 184 atoms; the film is strained by +2.6% and +0.3% in the plane and −0.5% along its normal", "values": {"valence_offset_eV": 2.05, "conduction_offset_eV": -0.03, "work_of_separation_J_per_m2": 0.26, "shortest_distance_across_A": 2.36, "interface_dipole_eV": 0.08, "alignment": "between types I and II, as the two conduction edges are nearly level"}, "standard_errors": {}, "definitions": {"valence_offset_eV": "The film's valence edge less the substrate's.", "conduction_offset_eV": "The film's conduction edge less the substrate's.", "work_of_separation_J_per_m2": "The energy to part the interface into two relaxed slabs, with the film still strained.", "shortest_distance_across_A": "The shortest distance between an atom of the substrate and one of the film.", "interface_dipole_eV": "How far joining raises the film's levels against the substrate's, from where a common vacuum level puts them."}, "search": ["the learned potential PET-MAD, with D3's dispersion, relaxed 32 placings of 2 pairs of endings, and has a work of separation of 0.38 J/m² for this one", "PbBr₂ ends, before relaxing and in one cell of its face, in Br, PbBr at 0.7 Å, PbBr at 2.4 Å", "GaAs(111)B is made neutral by a partly filled outer plane, and ends, before relaxing and in 4 cells of its face, in Ga, As₄ at 2.4 Å"], "other_endings": ["in the same DFT with GaAs ending in As₃, Ga₄ at 0.8 Å, which ranks 0.12 J/m² behind: valence offset +0.99 eV, conduction offset −1.10 eV, dipole −0.05 eV and work of separation 0.27 J/m², with a bare ionisation energy of 5.85 eV for GaAs and As–Br nearest across (its joined cell's furthest atom, of Ga, moved 0.66 Å)"], "bonding": "shortest distance across 2.36 Å (Ga–Br, the film's atom first); contacts within 1.17 times their covalent radii and 0.7 Å of both atoms' shortest: Ga–Br 4.4 per nm² at 2.36–2.50 Å, As–Pb 3.5 per nm² at 2.89–3.09 Å, Ga–Pb 1.8 per nm² at 2.95–3.10 Å", "structure": {"cell_A": [[0.0, 8.011, 0.0], [-14.195, 0.0, 0.0], [0.0, 0.0, 53.76]], "symbols": "Br Pb Br Br Pb Br Br Pb Br Br Pb Br Br Pb Br Br Pb Br Br Pb Br Br Pb Br Br Pb Br Br Pb Br Br Pb Br Br Pb Br Br Pb Br Br Pb Br Br Pb Br Br Pb Br Br Pb Br Br Pb Br Br Pb Br Br Pb Br Br Pb Br Br Pb Br Br Pb Br Br Pb Br Ga Ga Ga As As As As Ga Ga Ga Ga As As As As Ga Ga Ga Ga As As As As Ga Ga Ga Ga As As As As Ga Ga Ga Ga As As As As Ga Ga Ga Ga As As As As Ga Ga Ga Ga As As As As Ga Ga Ga Ga As As As As Ga Ga Ga Ga As As As As Ga Ga Ga Ga As As As As Ga Ga Ga Ga As As As As Ga Ga Ga Ga As As As As Ga Ga Ga Ga As As As As Ga Ga Ga Ga As As As As Ga", "substrate_atoms": 72, "positions_from_the_learned_potential_A": [[-5.91, 7.85, 6.59], [-8.28, 6.07, 7.53], [-8.28, 2.74, 7.24], [-5.91, 4.97, 9.01], [-5.92, 1.81, 8.84], [-8.28, 7.79, 9.8], [-8.28, 3.86, 11.49], [-5.91, 5.88, 12.17], [-5.91, 1.14, 12.29], [-8.28, 6.87, 13.79], [-8.28, 2.13, 13.91], [-5.91, 4.15, 14.59], [-5.91, 0.14, 16.27], [-8.28, 6.14, 16.95], [-8.28, 2.87, 17.08], [-5.91, 5.14, 18.58], [-5.91, 1.88, 18.7], [-8.32, 7.89, 19.37], [-8.39, 4.35, 21.12], [-5.65, 6.18, 21.5], [-6.0, 1.6, 21.7], [-7.18, 7.66, 24.11], [-8.24, 2.47, 23.34], [-5.98, 4.34, 24.26], [-1.18, 7.85, 6.59], [-3.54, 6.07, 7.53], [-3.55, 2.74, 7.24], [-1.18, 4.97, 9.01], [-1.19, 1.81, 8.84], [-3.55, 7.79, 9.8], [-3.55, 3.86, 11.49], [-1.18, 5.88, 12.17], [-1.18, 1.14, 12.29], [-3.55, 6.87, 13.79], [-3.55, 2.13, 13.91], [-1.18, 4.15, 14.59], [-1.18, 0.14, 16.27], [-3.55, 6.14, 16.95], [-3.55, 2.87, 17.08], [-1.18, 5.14, 18.58], [-1.18, 1.88, 18.7], [-3.64, 7.87, 19.39], [-3.54, 4.25, 21.15], [-1.25, 6.16, 21.7], [-1.07, 1.26, 21.71], [-3.63, 7.12, 23.31], [-2.4, 0.96, 25.2], [-1.25, 4.45, 24.21], [-10.64, 7.85, 6.59], [-13.01, 6.07, 7.53], [-13.01, 2.74, 7.24], [-10.64, 4.97, 9.01], [-10.65, 1.81, 8.84], [-13.01, 7.79, 9.8], [-13.01, 3.86, 11.49], [-10.65, 5.88, 12.17], [-10.65, 1.14, 12.29], [-13.01, 6.87, 13.79], [-13.01, 2.13, 13.91], [-10.65, 4.15, 14.59], [-10.65, 0.14, 16.27], [-13.01, 6.14, 16.95], [-13.01, 2.87, 17.08], [-10.65, 5.14, 18.58], [-10.65, 1.88, 18.7], [-12.88, 7.85, 19.39], [-12.87, 4.25, 21.37], [-10.83, 6.15, 21.46], [-10.58, 1.31, 22.1], [-12.99, 7.09, 23.96], [-12.27, 1.83, 25.48], [-9.78, 5.08, 24.47], [-12.37, 2.06, 47.16], [-1.43, 3.91, 47.17], [-12.36, 5.76, 47.16], [-0.55, 6.16, 47.08], [-3.73, 7.91, 47.09], [-0.56, 1.66, 47.08], [-3.97, 3.91, 47.03], [-3.96, 7.92, 44.6], [-0.41, 5.92, 44.6], [-3.96, 3.91, 44.53], [-0.42, 1.91, 44.6], [-13.41, 7.92, 43.76], [-2.76, 1.91, 43.76], [-13.41, 3.91, 43.76], [-2.76, 5.92, 43.76], [-2.75, 1.92, 41.32], [-13.4, 7.92, 41.32], [-2.75, 5.92, 41.32], [-13.4, 3.92, 41.32], [-12.21, 1.92, 40.52], [-1.56, 3.92, 40.52], [-12.21, 5.92, 40.52], [-1.56, 7.92, 40.52], [-1.57, 3.92, 38.07], [-12.22, 1.92, 38.07], [-1.57, 7.92, 38.07], [-12.22, 5.92, 38.07], [-3.93, 7.92, 37.28], [-0.38, 5.92, 37.28], [-3.93, 3.92, 37.28], [-0.38, 1.92, 37.28], [-0.39, 5.92, 34.83], [-3.94, 7.92, 34.83], [-0.39, 1.92, 34.83], [-3.94, 3.92, 34.83], [-2.74, 1.92, 34.04], [-13.39, 7.92, 34.04], [-2.74, 5.92, 34.04], [-13.39, 3.92, 34.04], [-13.4, 7.92, 31.59], [-2.75, 1.92, 31.59], [-13.4, 3.92, 31.59], [-2.75, 5.92, 31.59], [-1.54, 3.91, 30.76], [-12.21, 1.91, 30.95], [-1.55, 7.93, 30.87], [-12.19, 5.92, 30.76], [-12.14, 1.89, 28.58], [-1.61, 3.86, 28.26], [-12.12, 5.9, 28.25], [-1.54, 7.92, 28.44], [-0.33, 5.91, 27.68], [-3.84, 7.97, 27.5], [-0.27, 1.86, 27.52], [-3.86, 3.86, 27.28], [-0.83, 6.56, 25.39], [-5.27, 6.06, 47.16], [-8.53, 7.91, 47.17], [-5.27, 1.76, 47.16], [-7.65, 2.16, 47.08], [-10.83, 3.91, 47.09], [-7.65, 5.66, 47.08], [-11.07, 7.92, 47.03], [-11.06, 3.91, 44.6], [-7.51, 1.92, 44.6], [-11.06, 7.92, 44.53], [-7.51, 5.91, 44.6], [-6.31, 3.91, 43.76], [-9.86, 5.91, 43.76], [-6.32, 7.92, 43.76], [-9.86, 1.92, 43.76], [-9.85, 5.92, 41.32], [-6.3, 3.92, 41.32], [-9.85, 1.92, 41.32], [-6.3, 7.92, 41.32], [-5.11, 5.92, 40.52], [-8.66, 7.92, 40.52], [-5.11, 1.92, 40.52], [-8.66, 3.92, 40.52], [-8.67, 7.92, 38.07], [-5.12, 5.92, 38.07], [-8.67, 3.92, 38.07], [-5.12, 1.92, 38.07], [-11.02, 3.92, 37.28], [-7.47, 1.92, 37.28], [-11.02, 7.92, 37.28], [-7.47, 5.92, 37.28], [-7.49, 1.92, 34.83], [-11.03, 3.92, 34.83], [-7.49, 5.92, 34.83], [-11.03, 7.92, 34.83], [-9.84, 5.92, 34.04], [-6.29, 3.92, 34.04], [-9.84, 1.92, 34.04], [-6.29, 7.92, 34.04], [-6.3, 3.92, 31.59], [-9.85, 5.92, 31.59], [-6.3, 7.92, 31.59], [-9.85, 1.92, 31.59], [-8.66, 7.93, 30.75], [-5.1, 5.93, 30.75], [-8.66, 3.91, 30.79], [-5.11, 1.92, 30.78], [-4.94, 5.84, 28.23], [-8.64, 0.07, 28.24], [-5.12, 1.98, 28.28], [-8.67, 3.76, 28.32], [-7.42, 1.95, 27.26], [-11.04, 3.79, 27.5], [-7.47, 5.89, 27.73], [-11.03, 8.01, 27.45], [-7.62, 5.72, 25.38]], "relaxed_positions_A": [[-5.91, 7.85, 6.59], [-8.28, 6.07, 7.53], [-8.28, 2.74, 7.24], [-5.91, 4.97, 9.01], [-5.92, 1.81, 8.84], [-8.28, 7.79, 9.8], [-8.28, 3.86, 11.49], [-5.91, 5.88, 12.17], [-5.91, 1.14, 12.29], [-8.28, 6.87, 13.79], [-8.28, 2.13, 13.91], [-5.91, 4.15, 14.59], [-5.91, 0.14, 16.27], [-8.28, 6.14, 16.95], [-8.28, 2.87, 17.08], [-5.91, 5.14, 18.58], [-5.91, 1.88, 18.7], [-8.33, 7.88, 19.37], [-8.34, 4.34, 21.11], [-5.66, 6.2, 21.49], [-5.95, 1.56, 21.69], [-7.23, 7.62, 24.05], [-8.2, 2.44, 23.31], [-5.95, 4.31, 24.28], [-1.18, 7.85, 6.59], [-3.54, 6.07, 7.53], [-3.55, 2.74, 7.24], [-1.18, 4.97, 9.01], [-1.19, 1.81, 8.84], [-3.55, 7.79, 9.8], [-3.55, 3.86, 11.49], [-1.18, 5.88, 12.17], [-1.18, 1.14, 12.29], [-3.55, 6.87, 13.79], [-3.55, 2.13, 13.91], [-1.18, 4.15, 14.59], [-1.18, 0.14, 16.27], [-3.55, 6.14, 16.95], [-3.55, 2.87, 17.08], [-1.18, 5.14, 18.58], [-1.18, 1.88, 18.7], [-3.61, 7.86, 19.39], [-3.55, 4.25, 21.14], [-1.28, 6.16, 21.65], [-1.09, 1.26, 21.73], [-3.63, 7.08, 23.35], [-2.42, 1.0, 25.18], [-1.21, 4.43, 24.2], [-10.64, 7.85, 6.59], [-13.01, 6.07, 7.53], [-13.01, 2.74, 7.24], [-10.64, 4.97, 9.01], [-10.65, 1.81, 8.84], [-13.01, 7.79, 9.8], [-13.01, 3.86, 11.49], [-10.65, 5.88, 12.17], [-10.65, 1.14, 12.29], [-13.01, 6.87, 13.79], [-13.01, 2.13, 13.91], [-10.65, 4.15, 14.59], [-10.65, 0.14, 16.27], [-13.01, 6.14, 16.95], [-13.01, 2.87, 17.08], [-10.65, 5.14, 18.58], [-10.65, 1.88, 18.7], [-12.89, 7.86, 19.39], [-12.88, 4.28, 21.37], [-10.79, 6.15, 21.45], [-10.61, 1.31, 22.11], [-12.96, 7.11, 24.0], [-12.21, 1.84, 25.43], [-9.8, 5.03, 24.44], [-12.38, 2.06, 47.11], [-1.45, 3.91, 47.12], [-12.38, 5.77, 47.11], [-0.57, 6.17, 47.03], [-3.75, 7.92, 47.04], [-0.57, 1.66, 47.03], [-3.99, 3.92, 46.98], [-3.98, 7.92, 44.55], [-0.43, 5.93, 44.55], [-3.98, 3.92, 44.48], [-0.43, 1.91, 44.55], [-13.43, 7.92, 43.71], [-2.78, 1.91, 43.71], [-13.43, 3.92, 43.71], [-2.78, 5.93, 43.71], [-2.77, 1.92, 41.27], [-13.42, 7.93, 41.27], [-2.77, 5.93, 41.27], [-13.42, 3.92, 41.27], [-12.22, 1.92, 40.47], [-1.58, 3.92, 40.47], [-12.22, 5.93, 40.47], [-1.58, 7.93, 40.47], [-1.59, 3.92, 38.02], [-12.24, 1.92, 38.02], [-1.59, 7.93, 38.02], [-12.24, 5.93, 38.02], [-3.94, 7.93, 37.23], [-0.4, 5.93, 37.23], [-3.94, 3.92, 37.23], [-0.4, 1.92, 37.23], [-0.41, 5.93, 34.78], [-3.95, 7.93, 34.78], [-0.41, 1.92, 34.78], [-3.95, 3.92, 34.78], [-2.76, 1.92, 33.99], [-13.41, 7.93, 33.99], [-2.76, 5.93, 33.99], [-13.41, 3.92, 33.99], [-13.42, 7.93, 31.54], [-2.77, 1.92, 31.54], [-13.42, 3.92, 31.54], [-2.77, 5.93, 31.54], [-1.56, 3.92, 30.72], [-12.22, 1.92, 30.91], [-1.56, 7.94, 30.83], [-12.21, 5.93, 30.72], [-12.16, 1.89, 28.53], [-1.55, 3.85, 28.21], [-12.12, 5.92, 28.2], [-1.59, 7.94, 28.41], [-0.35, 5.94, 27.66], [-3.87, 7.96, 27.45], [-0.27, 1.85, 27.48], [-3.86, 3.82, 27.38], [-0.8, 6.55, 25.33], [-5.29, 6.07, 47.11], [-8.55, 7.92, 47.12], [-5.28, 1.76, 47.11], [-7.67, 2.16, 47.03], [-10.85, 3.91, 47.04], [-7.67, 5.67, 47.03], [-11.09, 7.92, 46.98], [-11.08, 3.92, 44.55], [-7.53, 1.92, 44.55], [-11.07, 7.93, 44.48], [-7.53, 5.92, 44.55], [-6.33, 3.92, 43.71], [-9.88, 5.92, 43.71], [-6.33, 7.92, 43.71], [-9.88, 1.92, 43.71], [-9.87, 5.93, 41.27], [-6.32, 3.92, 41.27], [-9.87, 1.92, 41.27], [-6.32, 7.93, 41.27], [-5.13, 5.93, 40.47], [-8.68, 7.93, 40.47], [-5.13, 1.92, 40.47], [-8.68, 3.92, 40.47], [-8.69, 7.93, 38.02], [-5.14, 5.93, 38.02], [-8.69, 3.92, 38.02], [-5.14, 1.92, 38.02], [-11.04, 3.92, 37.23], [-7.49, 1.92, 37.23], [-11.04, 7.93, 37.23], [-7.49, 5.93, 37.23], [-7.5, 1.92, 34.78], [-11.05, 3.92, 34.78], [-7.5, 5.93, 34.78], [-11.05, 7.93, 34.78], [-9.86, 5.93, 33.99], [-6.31, 3.92, 33.99], [-9.86, 1.92, 33.99], [-6.31, 7.93, 33.99], [-6.32, 3.92, 31.54], [-9.87, 5.93, 31.54], [-6.32, 7.93, 31.54], [-9.87, 1.92, 31.54], [-8.68, 7.94, 30.71], [-5.11, 5.93, 30.7], [-8.68, 3.91, 30.75], [-5.12, 1.92, 30.74], [-4.98, 5.85, 28.17], [-8.64, 0.07, 28.21], [-5.16, 1.92, 28.24], [-8.66, 3.74, 28.28], [-7.43, 1.93, 27.22], [-11.04, 3.81, 27.51], [-7.48, 5.89, 27.69], [-11.02, 8.01, 27.42], [-7.63, 5.68, 25.34]], "largest_force_eV_per_A": 0.043}, "notes_on_the_results": {"warnings": ["The slab of GaAs carries a field, by which its levels are put 0.18 eV higher at the interface than in its middle. The values are less sure for that.", "GaAs's bare levels, and so the dipole, are those of its partly filled plane, and may be far from a real surface's. So may the line-up, where the crystals hardly bond.", "The joined cell has next to no gap in r²SCAN, so the offsets depend on how the states there are filled.", "The joined cell has rearranged, moving an atom of Pb in PbBr₂ by 2.3 Å and an atom of Ga in GaAs by 3.4 Å, and another search could end elsewhere.", "The crystals have begun to react or mix, and the values include that. These atoms have lost at least half of their shortest bonds to their own crystal, and are bonded to the other: 2 Pb of PbBr₂ (from Br to As).", "Alone, the slab of GaAs has rearranged, moving an atom of Ga by 2.7 Å. Its bare levels are that slab's, and the work is measured against it.", "The comparison with measurements had no search of the whole zone, and took every spin–orbit shift from r²SCAN, so it doesn't test how the edges of PbBr₂ are found here."]}, "run_times": ["structure search with the learned potential PET-MAD and D3 (184 atoms): 542 s on 16 vCPUs (AMD EPYC).", "r²SCAN+rVV10 potentials and edges of a bulk crystal in our DFT code, 2 runs (2 to 12 atoms): 5 to 9 s each on 16 vCPUs (AMD EPYC, Intel Xeon).", "HSE06 band edges of a bulk crystal in our DFT code, 2 runs (2 to 12 atoms): 11 s each on 16 vCPUs (AMD EPYC, Intel Xeon).", "r²SCAN+rVV10 relaxation of a slab in our DFT code, 5 runs (72 to 184 atoms): 19 to 1,222 s each on 16 vCPUs (AMD EPYC, Intel Xeon).", "r²SCAN+rVV10 single point of a slab in our DFT code, 5 runs (72 to 184 atoms): 24 to 554 s each on 16 vCPUs (AMD EPYC, Intel Xeon).", "HSE06 band edges of PbBr₂, at listed points and over the zone, in our DFT code (12 atoms): 16 s on 16 vCPUs (AMD EPYC).", "HSE06 band edges of PbBr₂ over the zone, without and with spin–orbit coupling, each started from r²SCAN, in our DFT code (12 atoms): 86 s on 16 vCPUs (Intel Xeon).", "HSE06 band edges of GaAs, at listed points and over the zone, in our DFT code (2 atoms): 12 s on 16 vCPUs (AMD EPYC)."]}